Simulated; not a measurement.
{"series": "Ordered monolayers: R = 12,12,12-trifluorododecyl; bare AlN(10-10); 3.24 molecules per nm²", "what_changes": "the head", "about": "These values are gathered from the members' own records, and the series may have further members that aren't given here. A pair of members is compared in the methods that have both. The methods disagree on it if two put it in opposite orders, each by more than any stated margin, and it's otherwise too close to tell if one is within that margin. Signs are counted likewise. A percentage is null where the mean size is within the margin. Agreement between methods doesn't show that they're right.", "quantities": [{"quantity": "the energy of the equation, per molecule, in eV", "methods_and_checks": ["Plane-wave PAW DFT in VASP 6.6.1, at 0 K with no vibrations. rev-vdW-DF2 relaxed the structures, and r²SCAN+rVV10, optB88-vdW and BEEF-vdW are single points on those. These calculations missed our marks against measured monolayers, as their changes of work function are off by 69 to 87%, mostly too negative, and their energies are unchecked. A second, harder search of 55 random layers found a packing over 0.1 eV lower for 3 of them, by up to 0.3 eV (16%). It moved their changes of work function, which depend strongly on the packing, by about 0.14 eV (12%) on average, and by up to 1.6 eV."], "members": [{"member": "R–COOH → RCOO* + H*", "rev-vdW-DF2": -5.49, "r²SCAN+rVV10": -5.78, "optB88-vdW": -6.03, "BEEF-vdW": -5.23}, {"member": "R–PO(OH)₂ → RPO₃H* + H*", "note": "Protons moved as it relaxed. In each cell the molecules have given 2 to the face, where by the equation they give 1. The values are of the relaxed structure.", "rev-vdW-DF2": -7.45, "r²SCAN+rVV10": -7.87, "optB88-vdW": -8.06, "BEEF-vdW": -7.1}, {"member": "R–SH → RS* + H*", "rev-vdW-DF2": -3.99, "r²SCAN+rVV10": -4.13, "optB88-vdW": -4.43, "BEEF-vdW": -3.68}], "agreement": {"margin": 0.1, "all methods": {"on_each_member's_sign": {"agree": 3, "disagree": 0}, "on_each_pair's_order": {"agree": 3, "disagree": 0}}, "r²SCAN+rVV10 against rev-vdW-DF2": {"on_each_member's_sign": {"agree": 3, "disagree": 0}, "on_each_pair's_order": {"agree": 3, "disagree": 0}, "mean_difference": -0.283, "mean_absolute_difference_as_percent_of_the_mean_size": 5.0, "mean_absolute_difference_in_changes_between_members_as_percent_of_their_mean_size": 8.1}, "optB88-vdW against rev-vdW-DF2": {"on_each_member's_sign": {"agree": 3, "disagree": 0}, "on_each_pair's_order": {"agree": 3, "disagree": 0}, "mean_difference": -0.53, "mean_absolute_difference_as_percent_of_the_mean_size": 9.4, "mean_absolute_difference_in_changes_between_members_as_percent_of_their_mean_size": 4.9}, "BEEF-vdW against rev-vdW-DF2": {"on_each_member's_sign": {"agree": 3, "disagree": 0}, "on_each_pair's_order": {"agree": 3, "disagree": 0}, "mean_difference": 0.307, "mean_absolute_difference_as_percent_of_the_mean_size": 5.4, "mean_absolute_difference_in_changes_between_members_as_percent_of_their_mean_size": 2.6}}}, {"quantity": "the change of work function, in eV", "methods_and_checks": ["Plane-wave PAW DFT in VASP 6.6.1, at 0 K with no vibrations. rev-vdW-DF2 relaxed the structures, and r²SCAN+rVV10, optB88-vdW and BEEF-vdW are single points on those. These calculations missed our marks against measured monolayers, as their changes of work function are off by 69 to 87%, mostly too negative, and their energies are unchecked. A second, harder search of 55 random layers found a packing over 0.1 eV lower for 3 of them, by up to 0.3 eV (16%). It moved their changes of work function, which depend strongly on the packing, by about 0.14 eV (12%) on average, and by up to 1.6 eV."], "members": [{"member": "R–COOH → RCOO* + H*", "rev-vdW-DF2": -0.65, "r²SCAN+rVV10": -0.65, "optB88-vdW": -0.65, "BEEF-vdW": -0.56}, {"member": "R–PO(OH)₂ → RPO₃H* + H*", "note": "Protons moved as it relaxed. In each cell the molecules have given 2 to the face, where by the equation they give 1. The values are of the relaxed structure.", "rev-vdW-DF2": 1.5, "r²SCAN+rVV10": 1.63, "optB88-vdW": 1.53, "BEEF-vdW": 1.71}, {"member": "R–SH → RS* + H*", "rev-vdW-DF2": -0.02, "r²SCAN+rVV10": 0.02, "optB88-vdW": -0.01, "BEEF-vdW": 0.08}], "agreement": {"margin": 0.3, "all methods": {"on_each_member's_sign": {"agree": 2, "disagree": 0, "too_close_to_tell": 1}, "on_each_pair's_order": {"agree": 3, "disagree": 0}}, "r²SCAN+rVV10 against rev-vdW-DF2": {"on_each_member's_sign": {"agree": 2, "disagree": 0, "too_close_to_tell": 1}, "on_each_pair's_order": {"agree": 3, "disagree": 0}, "mean_difference": 0.0567, "mean_absolute_difference_as_percent_of_the_mean_size": 7.8, "mean_absolute_difference_in_changes_between_members_as_percent_of_their_mean_size": 6.0}, "optB88-vdW against rev-vdW-DF2": {"on_each_member's_sign": {"agree": 2, "disagree": 0, "too_close_to_tell": 1}, "on_each_pair's_order": {"agree": 3, "disagree": 0}, "mean_difference": 0.0133, "mean_absolute_difference_as_percent_of_the_mean_size": 1.8, "mean_absolute_difference_in_changes_between_members_as_percent_of_their_mean_size": 1.4}, "BEEF-vdW against rev-vdW-DF2": {"on_each_member's_sign": {"agree": 2, "disagree": 0, "too_close_to_tell": 1}, "on_each_pair's_order": {"agree": 3, "disagree": 0}, "mean_difference": 0.133, "mean_absolute_difference_as_percent_of_the_mean_size": 18.4, "mean_absolute_difference_in_changes_between_members_as_percent_of_their_mean_size": 5.6}}}]}